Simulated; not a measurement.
{"series": "Ordered monolayers: O–H* + R–SiMe₂(NMe₂) → O–SiMe₂R* + HNMe₂; hydroxylated α-Al₂O₃(1-102), with 4.1 terminal OH and 4.1 bridging OH per nm²; 2.05 molecules per nm²", "what_changes": "the tail", "about": "These values are gathered from the members' own records, and the series may have further members that aren't given here. A pair of members is compared in the methods that have both. The methods disagree on it if two put it in opposite orders, each by more than any stated margin, and it's otherwise too close to tell if one is within that margin. Signs are counted likewise. A percentage is null where the mean size is within the margin. Agreement between methods doesn't show that they're right.", "quantities": [{"quantity": "the energy of the equation, per molecule, in eV", "methods_and_checks": ["Plane-wave PAW DFT in VASP 6.6.1, at 0 K with no vibrations. rev-vdW-DF2 relaxed the structures, and r²SCAN+rVV10, optB88-vdW and BEEF-vdW are single points on those. The values are for the face as it was prepared, unless a doubt says otherwise. These calculations missed our marks against measured monolayers, as their changes of work function are off by 69 to 87%, mostly too negative, and their energies are unchecked. A second, harder search of 55 random layers found a packing over 0.1 eV lower for 3 of them, by up to 0.3 eV (16%). It moved their changes of work function, which depend strongly on the packing, by about 0.14 eV (12%) on average, and by up to 1.6 eV."], "members": [{"member": "R = butyl", "rev-vdW-DF2": -1.21, "r²SCAN+rVV10": -1.31, "optB88-vdW": -1.46, "BEEF-vdW": -1.18}, {"member": "R = phenyl", "rev-vdW-DF2": -1.24, "r²SCAN+rVV10": -1.43, "optB88-vdW": -1.49, "BEEF-vdW": -0.91}, {"member": "R = octyl", "rev-vdW-DF2": -1.45, "r²SCAN+rVV10": -1.54, "optB88-vdW": -1.82, "BEEF-vdW": -1.39}, {"member": "R = 1H,1H,2H,2H-perfluorodecyl", "rev-vdW-DF2": -1.57, "r²SCAN+rVV10": -1.78, "optB88-vdW": -2.09, "BEEF-vdW": -1.75}, {"member": "R = octadecyl", "rev-vdW-DF2": -2.32, "r²SCAN+rVV10": -2.42, "optB88-vdW": -3.04, "BEEF-vdW": -2.17}], "agreement": {"margin": 0.1, "all methods": {"on_each_member's_sign": {"agree": 5, "disagree": 0}, "on_each_pair's_order": {"agree": 9, "disagree": 1}}, "r²SCAN+rVV10 against rev-vdW-DF2": {"on_each_member's_sign": {"agree": 5, "disagree": 0}, "on_each_pair's_order": {"agree": 9, "disagree": 0, "too_close_to_tell": 1}, "mean_difference": -0.138, "mean_absolute_difference_as_percent_of_the_mean_size": 8.9, "mean_absolute_difference_in_changes_between_members_as_percent_of_their_mean_size": 12.9}, "optB88-vdW against rev-vdW-DF2": {"on_each_member's_sign": {"agree": 5, "disagree": 0}, "on_each_pair's_order": {"agree": 9, "disagree": 0, "too_close_to_tell": 1}, "mean_difference": -0.422, "mean_absolute_difference_as_percent_of_the_mean_size": 27.1, "mean_absolute_difference_in_changes_between_members_as_percent_of_their_mean_size": 47.5}, "BEEF-vdW against rev-vdW-DF2": {"on_each_member's_sign": {"agree": 5, "disagree": 0}, "on_each_pair's_order": {"agree": 9, "disagree": 0, "too_close_to_tell": 1}, "mean_difference": 0.078, "mean_absolute_difference_as_percent_of_the_mean_size": 9.6, "mean_absolute_difference_in_changes_between_members_as_percent_of_their_mean_size": 44.7}}}, {"quantity": "the change of work function, in eV", "methods_and_checks": ["Plane-wave PAW DFT in VASP 6.6.1, at 0 K with no vibrations. rev-vdW-DF2 relaxed the structures, and r²SCAN+rVV10, optB88-vdW and BEEF-vdW are single points on those. The values are for the face as it was prepared, unless a doubt says otherwise. These calculations missed our marks against measured monolayers, as their changes of work function are off by 69 to 87%, mostly too negative, and their energies are unchecked. A second, harder search of 55 random layers found a packing over 0.1 eV lower for 3 of them, by up to 0.3 eV (16%). It moved their changes of work function, which depend strongly on the packing, by about 0.14 eV (12%) on average, and by up to 1.6 eV."], "members": [{"member": "R = butyl", "rev-vdW-DF2": 0.2, "r²SCAN+rVV10": 0.21, "optB88-vdW": 0.2, "BEEF-vdW": 0.2}, {"member": "R = phenyl", "rev-vdW-DF2": 0.03, "r²SCAN+rVV10": 0.04, "optB88-vdW": 0.03, "BEEF-vdW": 0.04}, {"member": "R = octyl", "rev-vdW-DF2": 0.2, "r²SCAN+rVV10": 0.22, "optB88-vdW": 0.2, "BEEF-vdW": 0.19}, {"member": "R = 1H,1H,2H,2H-perfluorodecyl", "rev-vdW-DF2": 0.51, "r²SCAN+rVV10": 0.54, "optB88-vdW": 0.51, "BEEF-vdW": 0.51}, {"member": "R = octadecyl", "rev-vdW-DF2": 0.08, "r²SCAN+rVV10": 0.1, "optB88-vdW": 0.09, "BEEF-vdW": 0.08}], "agreement": {"margin": 0.3, "all methods": {"on_each_member's_sign": {"agree": 1, "disagree": 0, "too_close_to_tell": 4}, "on_each_pair's_order": {"agree": 4, "disagree": 0, "too_close_to_tell": 6}}, "r²SCAN+rVV10 against rev-vdW-DF2": {"on_each_member's_sign": {"agree": 1, "disagree": 0, "too_close_to_tell": 4}, "on_each_pair's_order": {"agree": 4, "disagree": 0, "too_close_to_tell": 6}, "mean_difference": 0.018, "mean_absolute_difference_as_percent_of_the_mean_size": null, "mean_absolute_difference_in_changes_between_members_as_percent_of_their_mean_size": null}, "optB88-vdW against rev-vdW-DF2": {"on_each_member's_sign": {"agree": 1, "disagree": 0, "too_close_to_tell": 4}, "on_each_pair's_order": {"agree": 4, "disagree": 0, "too_close_to_tell": 6}, "mean_difference": 0.002, "mean_absolute_difference_as_percent_of_the_mean_size": null, "mean_absolute_difference_in_changes_between_members_as_percent_of_their_mean_size": null}, "BEEF-vdW against rev-vdW-DF2": {"on_each_member's_sign": {"agree": 1, "disagree": 0, "too_close_to_tell": 4}, "on_each_pair's_order": {"agree": 4, "disagree": 0, "too_close_to_tell": 6}, "mean_difference": 0.0, "mean_absolute_difference_as_percent_of_the_mean_size": null, "mean_absolute_difference_in_changes_between_members_as_percent_of_their_mean_size": null}}}]}